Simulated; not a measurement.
{"reaction": "SiH2Cl2 + SiF2 → SiH2ClSiClF2", "what": "Insertion in the gas: SiF2 inserts into the Si–Cl bond.", "about": "One reaction of two uncharged molecules in the gas. The first is a precursor for atomic layer or chemical vapour deposition, a fragment of one or the product of its earlier exchanges, and the other a co-reactant, etchant, by-product or radical that it may meet. Such reactions run where doses overlap, and are only analogues of those on a surface. The reaction was listed by rule, so the same pair may react faster in another way, and its molecules may never have been made. Each is taken as a monomer, though some, such as BH3 and many of Al's, dimerise. Formulas show which atoms are joined, and no multiple bonds.", "method": {"program": "PySCF 2.15.1, in Gaussian basis sets with density fitting. Elements beyond Kr have scalar-relativistic core potentials, and lighter ones no relativity.", "search": "The learned potential OrbMol-v2 searched each molecule's shapes, conformers and spins. It sought the path from random guesses with the bonds half made, and by drawing the free molecules together, and followed each saddle down on both sides. Isomers of one complex are taken to interconvert freely.", "structures": "The lowest few forms of each molecule and the lowest path's saddles were relaxed in ωB97X-D3(BJ), in def2-TZVP with def2-SVP on C and H. So were that path's intermediates, and the reactants' complex and the deepest one where the potential binds them by over 34 kJ/mol, in one whole spin. That functional also gave the harmonic vibrations (by finite differences), the dipoles, the Mayer bond orders and the Hirshfeld charges, whose free atoms are spherical, spin-restricted Hartree–Fock ones.", "energies": "Single points on those structures in def2-TZVPD, with no counterpoise correction. ωB97M-V is the main method, and each molecule has the spin that is lowest in it. Open shells are unrestricted, and so is a singlet saddle, pair's complex or molecule with a partly filled d shell, where ωB97X-D3(BJ) finds that lower. Those states were tested for stability only in that functional, from which the others start. The d⁰ molecules of Cr, Ru and Os were tested too, unless a doubt says otherwise, but are taken as open shells only where all four functionals prefer that by 8 kJ/mol or more, since exact exchange favours it. Other singlet molecules are restricted and untested. r²SCAN has no exact exchange, and usually puts barriers too low. Spin–orbit coupling is left out, but for the levels of free O, OH and halogen atoms, which are from separate first-order PBE0 runs in our DFT code.", "CCSD(T)": "On restricted Hartree–Fock orbitals with a frozen core, in def2-TZVPP, plus MP2's change on going to def2-QZVPP. It isn't extrapolated to a complete basis. Transition metals' outer s and p shells, and the d shells of Ga to Br and In to I, are correlated in these valence bases with no counterpoise correction, which overbinds their saddles and complexes (by up to 26 kJ/mol, or 39%, in a few tests in MP2).", "thermal_terms": "Ideal gases at 1 bar, of rigid rotors with unscaled harmonic vibrations, each in one conformer. The entropy of modes under about 100 cm⁻¹ is damped by Grimme's formula. All the methods share these terms.", "rates": "Transition-state theory from the free reactants over each saddle, with Eckart's tunnelling. That is in series with their meeting, as hard spheres 5 Å across, and with the products' parting, by detailed balance with such a meeting (or for a single product, with its falling apart at kT/h). They're forward rates, in the limit of high pressure, with any complex in a steady state. An error of 10 kJ/mol changes one eightfold at 300 °C. The shared entropies' error can be tenfold too, and isn't in the spread."}, "known_errors": ["Against measurements on small molecules, ωB97M-V missed three of our five marks. Its reaction enthalpies are off by 7 kJ/mol on average (8%) in 27 cases with no transition metal, which passed, and by 20 (24%) in 14 with one, which missed. Its 16 rates of abstraction are off threefold on average, which passed. Its 12 other rates are off twentyfold, and their changes between like cases by 106%, which missed. The worst are its only two of transition metals: Ti(NMe2)4 with NH3 is ten million times too slow, for no known reason, and Fe(CO)4 with H2, which changes spin, 20,000 times too fast. Its 20 activation energies are off by 7 kJ/mol (42%), which missed. In that order CCSD(T), which lacks that Ti case, is off by 6%, 16%, elevenfold, eightfold and 21%. Four more cases have no calculated rate. Nearly all the rates are of silanes and germanes, and none is of Mo, W, Ru, Rh or Ir, nor of an exchange between centres, a silylation, an addition to an oxo or a transfer of O.", "In 47 random cases with a rate, most of them small, a separate search from other random starts gave one over ten times higher in 1 (2%), by 300,000 times, and over ten times lower in 2.", "DFT refines only the potential's lowest saddle for a stage, unless that fails. "], "molecules": {"SiH2Cl2": {"spin": "singlet", "reacting_bonds": ["Si–Cl 2.04 Å, order 1.18"], "charges_e": ["Si +0.35"], "dipole_D": 1.23, "symmetry_number": 2}, "SiF2": {"spin": "singlet", "dipole_D": 1.09, "symmetry_number": 2}, "SiH2ClSiClF2": {"spin": "singlet", "reacting_bonds": ["Si–Si 2.32 Å, order 0.91", "Si–Cl 2.03 Å, order 1.23"], "charges_e": ["Si +0.27", "Si +0.41"], "dipole_D": 1.61, "symmetry_number": 1}}, "the_parted_bond_in_the_product": "Si–Cl 3.59 Å, order 0.03", "reaction_enthalpy_at_298_K_kJ_mol": {"ωB97M-V": -112.4, "PW6B95-D3(BJ)": -126.8, "PBE0-D3(BJ)": -143.8, "r²SCAN-D4": -148.8, "CCSD(T)": -127.2, "range": "36.4 kJ/mol, 28% of their mean size", "signs": "agree"}, "of_which_zero_point_kJ_mol": 6.2, "reaction_entropy_at_298_K_J_mol_K": -154.2, "ωB97M-V_reaction_free_energy_at_1_bar_kJ_mol": {"100 °C": -54.3, "200 °C": -38.1, "300 °C": -22.1, "400 °C": -6.1}, "paths": [{"whole_spin": "singlet", "tries": 192, "path": "The lowest found. A lower one may exist.", "stages": [{"saddle_between": "the reactants' complex and the product, by descents in DFT", "imaginary_mode_cm-1": "225i", "enthalpy_over_the_free_reactants_at_298_K_kJ_mol": {"ωB97M-V": 63.6, "PW6B95-D3(BJ)": 46.0, "PBE0-D3(BJ)": 34.1, "r²SCAN-D4": 29.9, "CCSD(T)": 63.5, "range": "33.7 kJ/mol, 71% of their mean size", "signs": "agree"}, "of_which_zero_point_kJ_mol": 3.3, "entropy_at_298_K_J_mol_K": -166.5, "parting": ["Si–Cl 2.32 Å, order 0.65"], "forming": ["Si–Si 2.44 Å, order 0.79", "Si–Cl 2.28 Å, order 0.70"], "charge_on_the_first_reactants_atoms_e": 0.0, "structure_Å": "Cl 0.00 0.00 0.00; Si 2.20 -0.21 0.71; H 2.51 -1.36 1.57; H 2.99 1.03 0.77; Cl 2.77 -0.94 -1.16; F -0.65 -0.24 2.96; Si 0.41 0.63 2.15; F -0.18 2.11 2.19"}]}], "rates": {"°C": [100, 200, 300, 400], "log10_rate_constant_cm3_per_molecule_and_s": {"ωB97M-V": [-24.1, -22.0, -20.7, -19.7], "PW6B95-D3(BJ)": [-21.6, -20.1, -19.0, -18.3], "PBE0-D3(BJ)": [-19.9, -18.8, -18.0, -17.4], "r²SCAN-D4": [-19.3, -18.3, -17.6, -17.1], "CCSD(T)": [-24.0, -22.0, -20.6, -19.7], "range": [4.8, 3.7, 3.1, 2.6]}, "ωB97M-V_log10_chance_per_collision": [-14.6, -12.6, -11.3, -10.3], "ωB97M-V_limited_at_300_°C_by": "a saddle", "ωB97M-V_tunnelling_factor_at_the_highest_saddle": [1.0, 1.0, 1.0, 1.0]}, "doubts": ["A single product has to lose its energy in collisions, so at a reactor's low pressure the rate can be far lower, or the product may fall apart in another way."], "run_times": ["search over shapes, conformers and spins, with the learned potential OrbMol-v2, 3 runs (3 to 8 atoms): 10 to 28 s each on 4 vCPUs (AMD EPYC, Intel Xeon).", "ωB97X-D3(BJ) relaxations and vibrations, and single points in four functionals, in PySCF, 2 runs (3 to 5 atoms): 40 to 66 s each on 4 vCPUs (AMD EPYC).", "ωB97X-D3(BJ) relaxations and vibrations, and single points in four functionals, in PySCF (8 atoms): 510 s on 8 vCPUs (Intel Xeon).", "search for a reaction's path, with the learned potential OrbMol-v2, 2 runs (8 atoms): 73 to 152 s each on 16 vCPUs (Intel Xeon).", "ωB97X-D3(BJ) saddle search and vibrations, and single points in four functionals, in PySCF (8 atoms): 714 s on 8 vCPUs (Intel Xeon).", "CCSD(T) in a triple-zeta basis, and MP2 in that and a quadruple-zeta one, in PySCF, 2 runs (8 atoms): 512 to 838 s each on 8 vCPUs (AMD EPYC, Intel Xeon).", "CCSD(T) in a triple-zeta basis, and MP2 in that and a quadruple-zeta one, in PySCF, 2 runs (3 to 5 atoms): 43 to 63 s each on 4 vCPUs (AMD EPYC)."]}